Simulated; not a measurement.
{"property": "cleavage", "host": "LiTaO3", "host_structure": "LiNbO3-type", "plane": "(0 1 -1 1)", "series": ["The cleavage of LiNbO3-type LiTaO3", "The cleavage of LiNbO3-type crystals on (0 1 -1 1)"], "definition": "The work of separation is the energy to part the crystal at a cut, per unit area, and so is the sum of the two new faces' energies. The rigid one moves the two sides apart with no atom relaxed, and the traction is its slope with the opening. The cut is the one with the lowest relaxed work that was found in the plane's own cell, and the lowest work also counts any wider cell that was searched. Griffith's toughness is the stress intensity at which a sharp mode-I crack on this plane releases the lowest work, by anisotropic elasticity in plane strain. It is given as a range over the directions of the crack's front. It leaves out lattice trapping and plastic flow, so a ductile metal's real toughness is far higher. The z axis is the plane's normal, so a slab's upper face is (0 1 -1 1).", "method": "r²SCAN in VASP 6.6.1 (a patched build), on 90 atoms that are 12.7 Å thick, in a cell of 5.14 × 14.72 Å at 80°, with about 12.5 Å of vacuum once they're apart. The learned potential PET-MAD ranked 21 cuts of the plane's own cell, and searched the lowest for other forms, in 210 relaxations from shakes and bursts of heat. No wider cell was searched. r²SCAN then relaxed the starts that are listed, and every value and structure here is DFT's. No atom was added or removed, and a reconstruction of a longer period would be missed. Forms in which N or O pairs as in a molecule were left out, where there was any other. Proposed forms in which a layer peels off were left out, since in a metastable crystal they begin another phase. So were clean faces on which the search's heat or hard shakes had put an atom on another element's site, or sunk one metal below another, which takes diffusion. The slab's middle, with 23 of its atoms, was held as in the crystal. The rest was relaxed on 3 k-points, and the energy is on 7 k-points, with Gaussian smearing of 0.07 eV and, where its faces differ, a dipole correction. A relaxation had that only if the slab has a gap and its two vacuum levels differ by over 1 eV. The closed cell has the same points in the plane, and its cut was opened by lengthening its third vector, with fewer points along that as it opens. All values are from plane waves to 600 eV and the PAW datasets Li_sv_GW, Ta_sv_GW and O_GW_new. Stresses were corrected for the basis's Pulay stress. Moments, parallel on each face, were tried on the atoms that lose bonds, in the rigid cut and in any low slab with a gap under 0.6 eV. A magnetic state is given if it's over 4 meV lower, so where moments are just setting in, a traction can be too high by a few per cent of the peak. PBEsol and r²SCAN+rVV10 repeated the key energies, and the traction at r²SCAN's peak, as single points on its structures, strained to their own lattices, but for r²SCAN+rVV10, which is on r²SCAN's. HSE06 repeated the relaxed work on the unstrained structures and 3 k-points, with r²SCAN's change to the finer mesh added. The other functionals had the starting moments of r²SCAN's magnetic states, and tried no others. Bader's charges are from critic2. Neighbours are listed out to 2.34 Å, or to 1.22 times the nearest one's distance if that is more, and gaps are those on the k-mesh. There is no spin–orbit coupling, zero-point motion or temperature.", "known_errors": "On the cases calculated so far, the main method missed its check against published measurements, most of them taken from abstracts or at second hand: Griffith's toughness was off by 31% (0.18 MPa√m) at the median of 37 measured planes of brittle crystals, and too low in 25, and the order was right in 92% of the pairs whose measurements differ by over 30%. The plane of lowest toughness was one that is seen to cleave most readily in 36 of 47 crystals. In a sample of planes, a finer k-mesh or a thicker slab moved the work by under 1%, but by 3% where a face reconstructs deeply. Single points in a second code, our DFT code, on the same structures gave most works within 2%, and all within about 4%. With dispersion a slab still attracts its images: twice the vacuum raised such functionals' works by up to 0.013 J/m², which is 3% of a layered crystal's. A harder search of the wider cells was then added wherever a wider form competes, except in metallic elements, but such a plane may have a still lower one. The traction is that of the cut of the lowest rigid work, and on the learned potential another cut's peak is over 10% lower in 4% of planes.", "doubts": ["Some of these results are doubtful; see the notes after them."], "rigid_work_of_separation_J_per_m2": {"r2SCAN": 4.98, "PBEsol": 4.68, "r2SCAN+rVV10": 5.38}, "relaxed_work_of_separation_J_per_m2": {"r2SCAN": 2.59, "PBEsol": 2.39, "r2SCAN+rVV10": 3.02, "HSE06": 2.26}, "agreement_on_the_lowest_work": "The methods span 0.76 J/m², or 30% of their mean size.", "peak_traction_GPa": {"r2SCAN": 33.2, "PBEsol": 31.8, "r2SCAN+rVV10": 34.5}, "agreement_on_the_traction": "The methods span 2.7 GPa, or 8% of their mean size.", "opening_at_the_peak_r2SCAN_ang": 0.53, "Griffith_toughness_r2SCAN_MPa_sqrt_m": [0.79, 0.79], "stiffness_along_the_normal_r2SCAN_GPa": 267, "cut": {"bonds_broken_in_the_cell": "2 Ta–O of 1.92 Å, 5 Li–O of 2.03 Å, 5 Ta–O of 2.07 Å, 8 Li–O of 2.28 Å", "outermost_atoms": "1 Li on the upper face and 1 O on the lower", "shape": "the sides interlock by 0.75 Å", "bonds_broken_per_nm2": 26.9, "rigid_work_per_broken_bond_r2SCAN_eV": 1.16}, "perfect_crystal_r2SCAN": {"space_group": "R3c (161)", "conventional_cell_to_which_the_indices_refer": {"a_ang": 5.136, "c_ang": 13.798, "gamma": 120.0}, "gap_eV": 4.34, "atoms": [{"element": "O", "neighbours_ang": "1 Ta at 1.915, 1 Li at 2.034, 1 Ta at 2.068, 1 Li at 2.276", "bader_charge_e": -1.29}, {"element": "Li", "neighbours_ang": "3 O at 2.034, 3 O at 2.276", "bader_charge_e": 0.9}, {"element": "Ta", "neighbours_ang": "3 O at 1.915, 3 O at 2.068", "bader_charge_e": 2.98}]}, "rigid_opening_r2SCAN": {"columns": ["opening_ang", "energy_J_per_m2", "traction_GPa", "gap_eV", "largest_moment_muB"], "rows": ["0 | 0.0 | -0.01 | 4.34 | –", "0.15 | 0.159 | 19.3 | 4.19 | –", "0.3 | 0.531 | 29.1 | 3.78 | –", "0.45 | 1.001 | 32.8 | 3.35 | –", "0.53 | 1.266 | 33.2 | 3.11 | –", "0.6 | 1.497 | 32.9 | 2.92 | –", "0.8 | 2.133 | 30.2 | 2.44 | –", "1.05 | 2.824 | 25.0 | 1.98 | –", "1.4 | 3.564 | 17.6 | 1.53 | –", "1.9 | 4.23 | 9.71 | 1.07 | –", "2.6 | 4.677 | 3.91 | 0.59 | –", "3.6 | 4.894 | 1.0 | 0.18 | –", "apart | 4.983 | – | 0.0 | 0.2"]}, "starts_on_the_coarser_mesh_r2SCAN": [{"start": "the rigid cut", "ended": "unconverged"}, {"start": "the rigid cut", "cut": {"bonds_broken_in_the_cell": "3 Ta–O of 1.92 Å, 5 Li–O of 2.03 Å, 4 Ta–O of 2.07 Å, 6 Li–O of 2.28 Å", "outermost_atoms": "1 Li on the upper face and 1 O on the lower", "shape": "the sides interlock by 0.05 Å"}, "work_J_per_m2": 2.76}, {"start": "the rigid cut", "cut": {"bonds_broken_in_the_cell": "3 Ta–O of 1.92 Å, 5 Li–O of 2.03 Å, 6 Ta–O of 2.07 Å, 6 Li–O of 2.28 Å", "outermost_atoms": "1 Li + 1 O on the upper face and 1 O on the lower", "shape": "the sides interlock by 0.75 Å"}, "ended": "unconverged"}, {"start": "the potential's lowest", "work_J_per_m2": 2.59, "ended": "as the one given"}, {"start": "the potential's lowest", "cut": {"bonds_broken_in_the_cell": "3 Ta–O of 1.92 Å, 5 Li–O of 2.03 Å, 4 Ta–O of 2.07 Å, 6 Li–O of 2.28 Å", "outermost_atoms": "1 Li on the upper face and 1 O on the lower", "shape": "the sides interlock by 0.05 Å"}, "work_J_per_m2": 2.7}, {"start": "the potential's lowest", "cut": {"bonds_broken_in_the_cell": "3 Ta–O of 1.92 Å, 5 Li–O of 2.03 Å, 4 Ta–O of 2.07 Å, 6 Li–O of 2.28 Å", "outermost_atoms": "1 Li on the upper face and 1 O on the lower", "shape": "the sides interlock by 0.05 Å"}, "work_J_per_m2": 2.71}, {"start": "a shake of the best", "work_J_per_m2": 2.59}], "relaxed_slab_r2SCAN": {"slab_gap_eV": 3.01, "ionisation_energy_of_the_highest_filled_level_which_may_be_a_surface_state_eV": {"upper_face": 6.91, "lower_face": 6.48}, "outermost_atoms_of_the_upper_face": [{"element": "Li", "depth_ang": 0.0, "moved_outwards_ang": -0.1, "moved_sideways_ang": 0.38, "neighbours_ang": "1 O at 1.836, 1 O at 1.908, 1 O at 2.027", "bader_charge_e": 0.91}, {"element": "O", "depth_ang": 0.01, "moved_outwards_ang": 0.05, "moved_sideways_ang": 0.17, "neighbours_ang": "1 Ta at 1.782, 1 Li at 1.836", "bader_charge_e": -1.16}, {"element": "O", "depth_ang": 0.47, "moved_outwards_ang": 0.9, "moved_sideways_ang": 1.22, "neighbours_ang": "1 Ta at 1.786, 1 Li at 2.002", "bader_charge_e": -1.15}, {"element": "O", "depth_ang": 0.75, "moved_outwards_ang": 0.01, "moved_sideways_ang": 0.09, "neighbours_ang": "1 Ta at 1.831, 1 Li at 1.868, 1 Li at 1.908", "bader_charge_e": -1.28}, {"element": "Li", "depth_ang": 0.79, "moved_outwards_ang": -0.18, "moved_sideways_ang": 0.38, "neighbours_ang": "1 O at 1.868, 1 O at 1.913, 1 O at 2.042", "bader_charge_e": 0.91}], "outermost_atoms_of_the_lower_face": [{"element": "O", "depth_ang": 0.0, "moved_outwards_ang": 0.8, "moved_sideways_ang": 1.41, "neighbours_ang": "1 Ta at 1.780, 1 Li at 2.008", "bader_charge_e": -1.15}, {"element": "O", "depth_ang": 0.22, "moved_outwards_ang": 0.22, "moved_sideways_ang": 0.19, "neighbours_ang": "1 Ta at 1.907, 1 Ta at 1.980", "bader_charge_e": -1.21}, {"element": "Ta", "depth_ang": 0.86, "moved_outwards_ang": -0.16, "moved_sideways_ang": 0.45, "neighbours_ang": "1 O at 1.780, 1 O at 1.860, 1 O at 1.877, 1 O at 1.907", "bader_charge_e": 2.74}, {"element": "O", "depth_ang": 1.01, "moved_outwards_ang": 0.14, "moved_sideways_ang": 0.14, "neighbours_ang": "1 Ta at 1.909, 1 Ta at 1.966", "bader_charge_e": -1.19}, {"element": "Li", "depth_ang": 1.26, "moved_outwards_ang": 0.64, "moved_sideways_ang": 1.09, "neighbours_ang": "1 O at 1.889, 1 O at 2.008, 1 O at 2.200", "bader_charge_e": 0.92}], "structure": {"cell_ang": [[5.136, 0.0, 0.0], [2.568, 14.497, 0.0], [0.0, 0.0, 26.0]], "atoms_ang": ["O 0.688 0.353 7.658", "O -1.738 10.378 6.024", "Li -0.135 14.435 7.065", "Ta -0.306 11.461 6.668", "O 0.238 12.918 5.803", "O -0.819 12.160 8.314", "O -1.131 7.767 6.815", "Li -0.015 -1.463 8.529", "Ta 0.069 -5.472 7.254", "O 1.034 10.251 7.182", "O 0.675 -4.951 8.906", "O -1.523 5.151 7.517", "Li 0.025 10.298 9.304", "Ta -0.183 6.473 7.952", "O 1.413 7.598 7.640", "O -0.730 7.039 9.603", "O -1.321 2.437 8.199", "Li -0.012 -6.845 10.015", "Ta 0.063 -10.605 8.623", "O 1.019 5.005 8.389", "O 0.703 -10.154 10.277", "O -1.617 -0.225 8.972", "Li 0.108 3.939 10.234", "Ta -0.083 1.204 9.082", "O 1.323 2.562 9.275", "O -0.631 1.746 10.988", "O -1.044 -2.789 9.763", "Li 0.036 -12.240 11.348", "Ta -0.060 -15.873 10.091", "O 0.893 -0.411 10.157", "O 0.642 -15.474 11.785", "O -1.532 -5.415 10.441", "Li 0.000 -0.339 11.941", "Ta -0.033 -4.038 10.787", "O 1.641 -3.116 10.827", "O -0.642 -3.620 12.490", "O -1.000 -8.002 11.160", "Li 0.000 -17.480 12.647", "Ta 0.000 -21.203 11.447", "O 0.922 -5.731 11.542", "O 0.642 -20.761 13.196", "O -1.565 -10.677 11.894", "Li 0.000 -5.626 13.352", "Ta 0.000 -9.350 12.152", "O 1.646 -8.374 12.247", "O -0.642 -8.907 13.901", "O -1.003 -13.320 12.600", "Li 0.000 -22.767 14.058", "Ta 0.000 -26.490 12.858", "O 0.922 -11.018 12.953", "O 0.642 -26.048 14.607", "O -1.565 -15.964 13.305", "Li -0.004 -10.882 14.808", "Ta 0.000 -14.637 13.563", "O 1.646 -13.661 13.659", "O -0.644 -14.223 15.283", "O -1.003 -18.607 14.011", "Li 0.004 -28.049 15.517", "Ta 0.000 -31.777 14.269", "O 0.922 -16.305 14.364", "O 0.643 -31.391 15.995", "O -1.563 -21.246 14.687", "Li -0.018 -16.033 16.161", "Ta -0.030 -19.986 14.949", "O 1.597 -18.949 15.031", "O -0.833 -19.461 16.679", "O -1.003 -23.864 15.422", "Li -0.084 -33.088 16.712", "Ta 0.029 -37.049 15.804", "O 0.928 -21.501 15.853", "O 0.677 -36.663 17.460", "O -1.583 -26.511 16.131", "Li -0.180 -21.410 17.837", "Ta -0.016 -25.182 16.448", "O 1.664 -24.185 16.520", "O -0.606 -24.806 18.147", "O -1.046 -29.199 16.868", "Li 0.315 -38.432 18.175", "Ta 0.002 -42.301 17.157", "O 0.873 -26.875 17.185", "O 0.559 -41.880 18.849", "O -1.466 -31.898 17.566", "Li -0.325 -26.577 18.813", "Ta -0.055 -30.407 18.022", "O 1.634 -29.500 17.964", "O -0.735 -29.912 19.593", "O -2.222 -34.478 19.136", "Li 0.188 -43.593 19.603", "Ta -0.218 -47.547 18.224", "O 0.851 -32.130 18.800"]}}, "notes_on_the_results": {"doubts": ["From either of two starts, a single point for r²SCAN+rVV10's value kept under half the moments of the state that it repeats, so it may be another magnetic state's.", "One of the structures that were tried didn't converge, or ran out of time, so a lower one may have been missed.", "The clean slab's relaxation reaches its held middle, whose bonds changed by up to 20.5% and whose forces reach 2.5 eV/Å. So a thicker slab may give a lower work.", "Atoms over 2 Å below the clean slab's faces moved by up to 1.1 Å, which in a metastable crystal may begin another phase. Part of the gain would then be the crystal's, and grow with the slab's thickness.", "The cut's two faces differ, and charge or a field can pass between them through so thin a slab. The work may then depend on its thickness. The rigid cut has no gap, as is usual for a polar cut, whose work may be much lower with a stepped cut in a larger cell than was searched."]}, "run_times": ["r²SCAN relaxation of the crystal, in VASP (10 atoms): 512 s on 32 vCPUs (AMD EPYC).", "a search of cuts and their faces on the learned potential PET-MAD (90 atoms): 2,300 s on 16 vCPUs (AMD EPYC).", "r²SCAN relaxation of a slab, in VASP, 5 runs (90 atoms): 4,447 to 27,718 s each on 32 vCPUs (AMD EPYC).", "r²SCAN relaxation of a slab, from a shake, in VASP (90 atoms): 6,239 s on 32 vCPUs (AMD EPYC).", "r²SCAN single point of a slab, in VASP, 6 runs (90 atoms): 819 to 26,027 s each on 32 vCPUs (AMD EPYC, Intel Xeon).", "r²SCAN single point of the closed cell, in VASP, 2 runs (90 atoms): 259 to 979 s each on 32 vCPUs (AMD EPYC, Intel Xeon).", "r²SCAN single point of a partly opened cut, in VASP, 11 runs (90 atoms): 520 to 4,830 s each on 32 vCPUs (AMD EPYC, Intel Xeon).", "PBEsol relaxation of the crystal, in VASP (10 atoms): 180 s on 32 vCPUs (AMD EPYC).", "PBEsol single point of the closed cell, in VASP (90 atoms): 1,008 s on 32 vCPUs (AMD EPYC).", "PBEsol single point of a slab, in VASP, 3 runs (90 atoms): 1,790 to 9,627 s each on 32 vCPUs (AMD EPYC).", "PBEsol single point of a partly opened cut, in VASP (90 atoms): 1,272 s on 32 vCPUs (AMD EPYC).", "r²SCAN+rVV10 single point of the closed cell, in VASP (90 atoms): 1,166 s on 32 vCPUs (AMD EPYC).", "r²SCAN+rVV10 single point of a slab, in VASP, 3 runs (90 atoms): 2,384 to 28,963 s each on 32 vCPUs (AMD EPYC, Intel Xeon).", "r²SCAN+rVV10 single point of a partly opened cut, in VASP (90 atoms): 598 s on 32 vCPUs (AMD EPYC).", "HSE06 single point of the closed cell, in VASP (90 atoms): 5,406 s on 32 vCPUs (AMD EPYC).", "HSE06 single point of a slab, in VASP (90 atoms): 8,489 s on 32 vCPUs (Intel Xeon).", "r²SCAN phonons and stiffness of the unstrained crystal, in VASP (20 atoms): 1,441 s on 32 vCPUs (AMD EPYC)."]}